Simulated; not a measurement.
{"formula": "K3TlP2O7", "space_group": "C222_1", "property": "orbital make-up of the electronic states", "method": {"name": "r²SCAN, with Löwdin's projections of the states", "program": "our DFT code", "known_error": "In our tests on 61 crystals, our DFT code and VASP agreed within 0.05 eV on a centre and 1 point on a share nine times in ten, but another choice of orbitals often changes a share by 10 to 60% of itself, and typically moves a centre by 0.1 eV, or by 0.3 for an early metal's d and 0.7 for a metal's p."}, "notes": ["Our DFT code projects the states on free atoms' orbitals, made orthogonal by Löwdin's method, and our own script averages over energy, so counts and shares are approximate.", "A shell's centre is the mean energy of the middle 80% of its filled states, over all its element's atoms, and its marks are the means around their 10% and 90% points. Its count includes its share of the bonds, so a formally empty shell has one too.", "What a shell has below the lowest energy that is counted, as in the 2s bands of N, O and F, is left out, so its count can be short.", "Energies are from the valence-band top, and states are counted down to −12 eV, or −17 for K 3p and Tl 6s. A shell may have gaps between its marks, so its centre is a mean and needn't be a level. Weight in a distant band can pull a mark far out, and the centre too.", "The shares of the highest filled and the lowest empty state are means over any states that are degenerate with them. Those within 0.3 eV can differ, since a flatter band nearby can outweigh that state.", "The rest of the states lies in shells that aren't named, such as most elements' outer s, or in no orbital, as between the atoms. Most metals' empty p shells aren't projected on, so their neighbours' counts and shares take in part of that weight.", "These states are calculated without spin–orbit coupling, which would split Tl 6p.", "The remaining notes are on the crystal's structure and ground state.", "The gap in r²SCAN is typically 20 to 30% too narrow, by our tests.", "With spin–orbit coupling a gap in r²SCAN is usually too narrow, so it needn't be nearer the real one than the gap without."], "values": {"filled_shells": {"K 3p": {"electrons_per_atom": 6.0, "centre_eV": -11.99, "lower_mark_eV": -12.2, "upper_mark_eV": -11.7}, "Tl 6s": {"electrons_per_atom": 1.8, "centre_eV": -2.55, "lower_mark_eV": -5.5, "upper_mark_eV": -0.2}, "Tl 6p": {"electrons_per_atom": 0.5, "centre_eV": -2.93, "lower_mark_eV": -6.0, "upper_mark_eV": -0.7}, "P 3p": {"electrons_per_atom": 1.1, "centre_eV": -5.06, "lower_mark_eV": -8.9, "upper_mark_eV": -2.6}, "O 2p": {"electrons_per_atom": 5.1, "centre_eV": -2.73, "lower_mark_eV": -6.1, "upper_mark_eV": -0.6}}, "shares_within_0.3_eV_of_the_valence_band_top_percent": {"O 2p": 74, "Tl 6s": 22, "Tl 6p": 1, "the rest": 3}, "shares_within_0.3_eV_of_the_conduction_band_bottom_percent": {"Tl 6p": 61, "O 2p": 7, "Tl 6s": 1, "the rest": 31}, "shares_of_the_highest_filled_state_percent": {"O 2p": 72, "Tl 6s": 25, "Tl 6p": 1, "the rest": 3}, "shares_of_the_lowest_empty_state_percent": {"Tl 6p": 63, "O 2p": 5, "Tl 6s": 1, "the rest": 31}}, "structure": {"cell": {"a": 6.224, "b": 9.878, "c": 14.297}, "sites": [["K", "4a", 0.02, 0, 0], ["K", "8c", 0.0022, 0.3504, 0.0876], ["Tl", "4b", 0, 0.042, 0.25], ["P", "8c", 0.0239, 0.315, 0.8566], ["O", "4b", 0, 0.6253, 0.25], ["O", "8c", 0.0859, 0.1663, 0.8509], ["O", "8c", 0.191, 0.341, 0.5958], ["O", "8c", 0.2014, 0.4003, 0.9004]], "relaxed_in": "r²SCAN", "starting_structure": "a guess, made by putting other elements into another crystal's structure, and relaxing or resizing it with learned potentials"}, "ground_state": {"method": "r²SCAN", "program": "our DFT code", "energy_above_hull_meV_per_atom": 13, "magnetic_order": "none"}, "notes_on_the_results": {"notes": ["The highest energy at which K 3p holds most of the states is −11.66 eV, and the next band begins 1.70 eV above that."]}, "run_times": {"this_property": ["Our DFT code, r²SCAN single point with density of states (26 atoms, 75 k-points, 484-point k-mesh for the density of states): 91 s on 16 vCPUs (Intel Xeon)."]}}